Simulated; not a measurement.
{"formula": "TlAg6O8(NO3)", "space_group": "Fmm2", "property": "Bader charges", "method": {"name": "r²SCAN, with Bader's analysis of the density", "program": "our DFT code", "known_error": "In our tests on over 100 crystals, our DFT code's and VASP's mean charges of an element differed by 0.01 e in the median, and by about 0.3 e at most, in perchlorates, where our DFT code's match a calculation with all the electrons."}, "notes": ["Sites are numbered by element in the order of the structure's list, and are given only where an element's atoms differ by 0.05 e or more.", "A Bader charge is not an oxidation state: in a salt it's usually smaller, and in an alloy it also counts how the atoms share the space.", "Our own script averages the atoms' charges, and gives any maximum of the density on a bond between two like atoms of a non-metal or metalloid to those atoms.", "Electrons between the atoms, as in an electride, count as an atom's unless the density has a maximum there.", "The values leave out spin–orbit coupling."], "caution": "The crystal's structure or ground state is in some doubt; see the notes after the results.", "structure": {"cell": {"a": 9.685, "b": 10.059, "c": 10.141}, "sites": [["Tl", "4a", 0, 0, 0.0001], ["Ag", "8b", 0.25, 0.25, 0.0019], ["Ag", "8c", 0, 0.2465, 0.7476], ["Ag", "8d", 0.2467, 0, 0.2537], ["N", "4a", 0, 0, 0.5201], ["O", "4a", 0, 0, 0.644], ["O", "8c", 0, 0.1082, 0.4596], ["O", "16e", 0.1434, 0.139, 0.1399], ["O", "16e", 0.145, 0.1392, 0.8633]], "relaxed_in": "r²SCAN", "starting_structure": "a guess, made by putting other elements into another crystal's structure, and relaxing or resizing it with learned potentials"}, "values": {"mean_charges_e": {"Tl": 1.6, "Ag": 1.08, "N": 0.87, "O": -0.81}, "charges_of_unlike_sites_e": {"O1": -0.6, "O2": -0.59, "O3": -0.9, "O4": -0.89}, "mean_basin_volumes_Å3": {"Tl": 15.8, "Ag": 15.8, "N": 5.9, "O": 11.9}}, "ground_state": {"method": "r²SCAN", "program": "our DFT code", "energy_above_hull_meV_per_atom": 0, "magnetic_order": "none"}, "notes_on_the_results": {"notes": ["The remaining notes are on the crystal's structure and ground state.", "By the formula's charges, there are holes on its Ag or its anions, which r²SCAN may spread too far. So the real crystal may have moments or a gap, as most other salts with such holes do in our calculations."]}, "run_times": {"this_property": ["Our DFT code, r²SCAN single point with Bader charges (19 atoms, 7×7×7 k-mesh): 31 s on 16 vCPUs (Intel Xeon)."]}}